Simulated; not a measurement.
{"formula": "Ra2Po3", "space_group": "P-1", "property": "band gap", "method": {"name": "HSE06, without phonons or spin–orbit coupling, but for the values that name the coupling", "program": "dft", "known_error": "We have no test against measurement on compounds of Po or At, and in our tests on 56 of Tl, Pb or Bi, HSE06 without spin–orbit coupling missed the measured gap by 0.5 eV on average, and was usually too wide."}, "notes": ["HSE06's band edges were sought on its k-mesh, at points where the ground state's bands lie at or near their edges, and where its own levels pointed to a narrower gap. So a place that symmetry doesn't fix is usually taken from those bands, and is only rough.", "The change that spin–orbit coupling makes to the gap is from HSE06 made self-consistent with it.", "In our tests on 16 gaps under 4 eV, HSE06 with the coupling was 0.2 eV narrower than measured on average, and it can be 1 eV narrower in an ionic crystal.", "Coordinates of k are in the reciprocal axes of the conventional cell.", "The remaining notes are on the crystal's structure and ground state.", "Nearly all the compounds of Po and Ra from which the hull is built are copies of like elements' compounds, so a missing competing phase is likelier than usual.", "The ground state's two gaps alone don't show whether spin–orbit coupling has inverted the bands."], "values": {"band_gap_eV": 1.08, "gap_type": "indirect", "valence_top_at": "near k = (0.47, −0.01, 0.05)", "conduction_bottom_at": "near k = (0.14, 0.14, −0.19)", "least_direct_gap_eV": 1.24, "least_direct_gap_at": "zone-boundary point k = (0.5, 0, 0)", "band_gap_with_spin_orbit_eV": 0.83, "least_direct_gap_with_spin_orbit_eV": 0.99}, "structure": {"cell": {"a": 5.787, "b": 5.893, "c": 7.476, "alpha": 79.66, "beta": 78.68, "gamma": 72.06}, "sites": [["Ra", "2i", 0.3104, 0.3044, 0.226], ["Po", "1a", 0, 0, 0], ["Po", "2i", 0.3157, 0.3139, 0.7111]], "relaxed_in": "r²SCAN+rVV10", "starting_structure": "a guess, made by putting other elements into another crystal's structure, with its cell estimated from like compounds, by learned potentials and a fit to DFT's volumes"}, "ground_state": {"method": "r²SCAN+rVV10", "program": "dft", "energy_above_hull_meV_per_atom": 68, "band_gap_eV": 0.78, "band_gap_with_spin_orbit_eV": 0.58, "magnetic_order": "none"}, "notes_on_the_results": {"notes": ["The remaining notes are on the crystal's structure and ground state.", "Another structure of this formula, one built by analogy with a form of Sr₂Bi₃, in space group Pnna, lies 10 meV per atom below the crystal."]}, "run_times": {"this_property": ["HSE06 single point with band energies (5 atoms, 75 k-points, bands at 9 k-points): 23 s on 32 vCPUs (Intel Xeon).", "HSE06 single point with band energies, 2 runs (5 atoms): 14 s (48 k-points, bands at 7 k-points) and 18 s (18 k-points, bands at 8 k-points) on 16 vCPUs.", "HSE06+SOC single point with band energies (5 atoms, 48 k-points, bands at 4 k-points): 2.1 h on 32 vCPUs (Intel Xeon).", "Together these used 68 vCPU-hours."]}}